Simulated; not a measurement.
{"formula": "Zr2CuAl3", "space_group": "Cm", "property": "orbital make-up of the electronic states", "method": {"name": "r²SCAN, with Löwdin's projections of the states", "program": "our DFT code", "known_error": "In our tests on 61 crystals, our DFT code and VASP agreed within 0.05 eV on a centre and 1 point on a share nine times in ten, but another choice of orbitals often changes a share by 10 to 60% of itself, and typically moves a centre by 0.1 eV, or by 0.3 for an early metal's d and 0.7 for a metal's p."}, "notes": ["Our DFT code projects the states on free atoms' orbitals, made orthogonal by Löwdin's method, and our own script averages over energy, so counts and shares are approximate.", "A shell's centre is the mean energy of the middle 80% of its filled states, over all its element's atoms, and its marks are the means around their 10% and 90% points. Its count includes its share of the bonds, so a formally empty shell has one too.", "Energies are from the Fermi level, and states are counted down to −12 eV, or −17 for Zr 4d and Al 3p. A shell may have gaps between its marks, so its centre is a mean and needn't be a level. Weight in a distant band can pull a mark far out, and the centre too.", "Densities of states are of both spins, and are converged to about 5%, except beside narrow peaks and in dips. Those at the Fermi level are averaged over about 0.1 eV, so beside a steep edge they take in its tail.", "The rest of the states lies in shells that aren't named, such as most elements' outer s, or in no orbital, as between the atoms. Most metals' empty p shells aren't projected on, so their neighbours' counts and shares take in part of that weight."], "values": {"filled_shells": {"Zr 4d": {"electrons_per_atom": 3.2, "centre_eV": -1.88, "lower_mark_eV": -5.1, "upper_mark_eV": -0.4}, "Cu 3d": {"electrons_per_atom": 9.7, "centre_eV": -3.5, "lower_mark_eV": -4.1, "upper_mark_eV": -2.5}, "Al 3p": {"electrons_per_atom": 2.4, "centre_eV": -2.91, "lower_mark_eV": -6.4, "upper_mark_eV": -0.9}}, "states_at_the_fermi_level_per_eV_per_atom": 0.37, "mean_states_per_eV_per_atom_in_ranges_from_the_fermi_level": {"−1.5 to 0 eV": 0.65, "−0.3 to 0 eV": 0.38, "0 to 0.3 eV": 0.38, "0 to 1.5 eV": 0.42}, "shares_at_the_fermi_level_percent": {"Zr 4d": 70, "Al 3p": 18, "Cu 3d": 4, "the rest": 8}, "states_at_the_fermi_level_per_eV_per_atom_of_its_element": {"Zr 4d": 0.76, "Cu 3d": 0.099, "Al 3p": 0.13}}, "structure": {"cell": {"a": 9.921, "b": 4.257, "c": 6.51, "beta": 130.72}, "sites": [["Zr", "2a", 0, 0, 0], ["Zr", "2a", 0.0655, 0, 0.5602], ["Cu", "2a", 0.3626, 0, 0.5574], ["Al", "2a", 0.3678, 0, 0.1527], ["Al", "2a", 0.6805, 0, 0.9461], ["Al", "2a", 0.7078, 0, 0.4193]], "relaxed_in": "r²SCAN", "starting_structure": "a guess, made by putting other elements into another crystal's structure, and relaxing or resizing it with learned potentials"}, "ground_state": {"method": "r²SCAN", "program": "our DFT code", "energy_above_hull_meV_per_atom": 50, "magnetic_order": "none"}, "notes_on_the_results": {"notes": ["Within 1.5 eV of the Fermi level the density of states, per eV and atom and averaged over about 0.1 eV, is highest (0.86) at −0.75 eV. Within 1.5 eV of the Fermi level it is lowest (0.35) at −0.05 eV.", "The remaining notes are on the crystal's structure and ground state.", "The crystal lies 50 meV per atom above another structure of this formula, one built by analogy with a form of Hf₂CuAl₃, in space group R-3m."]}, "run_times": {"this_property": ["Our DFT code, r²SCAN single point with density of states (6 atoms, 10×10×10 k-mesh, 18×18×18 k-mesh for the density of states): 30 s on 16 vCPUs (AMD EPYC)."]}}